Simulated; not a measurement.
{"material": "P6/mmm NbAu₂(10-10) on Cmcm MgTi₂O₅(001)", "family": "metals on semiconductors and insulators", "design": {"substrate": "MgTi2O5", "film": "NbAu2", "fit": 1}, "method": "One abrupt interface between two stoichiometric slabs in vacuum, at 0 K, with the film strained to the substrate. Indices are on the axes of each space group's standard setting. Each crystal was relaxed beforehand in r²SCAN+rVV10 in VASP. The learned potential PET-MAD ranked its faces and endings, and with D3 chose the arrangement, and but for magnetic metals and some other magnets set the film's thinning and inner displacements and each slab's far face, which DFT holds as they are. r²SCAN+rVV10 in our DFT code (PAW, 480 eV, dipole correction) relaxed up to 6 Å on each side of the interface, and the same atoms of each slab alone, for up to three pairs of endings. The values are those of the pair with the highest work of separation less the cost of its two cuts, which is the potential's less what the bare slabs gain in DFT. Band edges are those of the unstrained bulk crystals in HSE06, plus any spin–orbit shift from r²SCAN in VASP, lined up by the atoms' potentials in each slab's middle, and followed to the interface along any field there.", "check_against_measurements": {"summary": "The barriers were compared with published measurements on 249 pairs, whatever face was measured and with a pair's two barriers related by its measured gap, and were 0.45 eV off for electrons and 0.53 for holes (root mean square), with the largest misses on wide gaps. Their differences between two substrates under one metal beat predicting none, though for electrons only narrowly without the gaps of over 5 eV, but those between two metals on one substrate didn't: they were 0.44 eV off against 0.38, though 70% of those measured at 0.2 eV or more had the right sign. The works were compared with those of 62 pairs, mostly from liquid drops on ceramics or glass and then raised by 28% (the median by which the solid metals' calculated surface energies exceed their liquids' measured surface tensions), and were 0.76 J/m² too high on average, most of all on nitrides, SiC and diamond, and their differences were worse than predicting none (1.04 against 0.54 J/m²). The dipole is unchecked. Where two metals' barriers were calculated to differ by 0.65 eV or more, the measured difference was typically a third of that, so a ranking of metals is the calculation's, and may not hold in real contacts. The 25 electron barriers that were calculated at 0.6 eV or less, with 1.5 eV or more for holes, were 0.5 eV too low on average. About a fifth of the library was added after this comparison: most of its magnets, ordered alloys and semimetals, every crystal of over 24 atoms, and those with Pr, Nd or a noble gas. Eleven electron barriers with those metals, seven of them Cr's, were then 0.77 eV off, or 0.43 without Cr on BN, which was 2.2 eV too low. Three more were stopped unfinished.", "properties": {"electron barrier": {"bar": "missed, with an error in a change of substrate of 0.63 eV, against a bar of 0.40 and 1.31 for predicting no change", "least_change_taken_as_resolved": "0.65 eV"}, "hole barrier": {"bar": "missed, with an error in a change of substrate of 0.80 eV, against a bar of 0.40 and 1.71 for predicting no change", "least_change_taken_as_resolved": "0.8 eV"}}, "failed": {"a barrier's change between two metals on one substrate": "an error of 0.44 eV, against a bar of 0.40 and 0.38 for predicting no change", "work of separation": "an error in a change of 1.04 J/m², against a bar of 0.45 and 0.54 for predicting no change"}}, "known_limit": "Against measurements of liquid metals on crystals with a gap, this method's works of separation did worse than predicting no change. They are those of ideal, clean faces, and can be many times the measured ones, above all on diamond, SiC and nitrides. Our DFT code often warns that a k-mesh, which is shifted off Γ, lacks the crystal's symmetry. For 107 bulk crystals with that warning, the HSE06 gaps were within 0.1 eV of VASP's. Its effect on the slabs is untested.", "warnings": ["Nothing tests how far the two crystals would react in time, or whether this interface could be grown. Other faces, endings or oxygen contents can give very different values."], "caution": "Some of these results are doubtful; see the notes after them.", "substrate": {"formula": "MgTi2O5", "space_group": "Cmcm", "lattice_lengths_A": [3.732, 9.705, 9.969], "face": "(001)", "cells_in_the_ending": 1, "outer_planes_before_relaxing": "O, TiO at 0.5 Å, TiO at 1.8 Å, O at 2.3 Å", "on_the_relaxed_bare_face": "each element's outermost atom lies at a depth of 0.0 Å for O, 0.7 Å for Ti and 3.6 Å for Mg", "hse06_gap_eV": 4.45, "r2scan_rvv10_gap_without_spin_orbit_coupling_eV": 3.23, "spin_orbit_coupling_included": false, "bare_ionisation_energy_eV": 8.08, "bare_electron_affinity_eV": 3.63}, "film": {"formula": "NbAu2", "space_group": "P6/mmm", "lattice_lengths_A": [4.65, 4.65, 2.733], "face": "(10-10)", "cells_in_the_ending": 1, "outer_planes_before_relaxing": "Nb, Au at 1.3 Å, Au at 2.7 Å", "on_the_relaxed_bare_face": "each element's outermost atom lies at a depth of 0.0 Å for Nb and 0.8 Å for Au", "note": "The lattice lengths are the unstrained crystal's, and the bare levels the strained film's.", "bare_work_function_eV": 4.03}, "fit": "4 cells of NbAu₂(10-10) on 3 of MgTi₂O₅(001), with [1-21-6] along [310], in 54.3 Å² and 132 atoms; the film is strained by +4.3% and +2.4% in the plane and −2.4% along its normal", "values": {"electron_barrier_eV": 0.56, "hole_barrier_eV": 3.89, "work_of_separation_J_per_m2": 2.6, "shortest_distance_across_A": 1.93, "interface_dipole_eV": -0.16}, "standard_errors": {"electron_barrier_eV": 0.2, "hole_barrier_eV": 0.2, "interface_dipole_eV": 0.2}, "definitions": {"electron_barrier_eV": "The substrate's conduction edge less the Fermi level.", "hole_barrier_eV": "The Fermi level less the substrate's valence edge.", "work_of_separation_J_per_m2": "The energy to part the interface into two relaxed slabs, with the film still strained.", "shortest_distance_across_A": "The shortest distance between an atom of the substrate and one of the film.", "interface_dipole_eV": "How far joining raises the film's levels against the substrate's, from where a common vacuum level puts them.", "standard_errors": "Rough allowances for tied endings, a field in a slab, charge in r²SCAN's bands or a semimetal's gap on the k-mesh. They aren't statistical, and leave out the method's own error."}, "search": ["the learned potential PET-MAD, with D3's dispersion, relaxed 48 placings of 6 pairs of endings, and has a work of separation of 2.86 J/m² for this one", "MgTi₂O₅ ends, before relaxing and in one cell of its face, in O, TiO at 0.5 Å, TiO at 1.8 Å, O at 2.3 Å", "NbAu₂ ends, before relaxing and in one cell of its face, in Nb, Au at 1.3 Å, Au at 2.7 Å"], "other_endings": ["in the same DFT with MgTi₂O₅ ending in MgO, O at 1.4 Å, TiO at 1.8 Å, which ranks 0.59 J/m² behind: electron barrier 0.50 eV, hole barrier 3.95 eV, dipole +1.74 eV and work of separation 2.01 J/m², with a bare ionisation energy of 6.24 eV for MgTi₂O₅ and Nb–O nearest across (its joined cell's furthest atom, of O, moved 0.40 Å; less sure, for charge in r²SCAN's own bands)", "in the same DFT with MgTi₂O₅ ending in MgO, O at 1.4 Å, TiO at 1.8 Å and NbAu₂ ending in Au, Nb at 1.3 Å, Au at 2.7 Å, which ranks 1.36 J/m² behind: electron barrier 0.76 eV, hole barrier 3.69 eV, dipole +2.60 eV and work of separation 1.30 J/m², with a bare ionisation energy of 6.24 eV for MgTi₂O₅, a bare work function of 5.16 eV for NbAu₂ and Nb–O nearest across (its joined cell's furthest atom, of O, moved 0.83 Å)"], "bonding": "shortest distance across 1.93 Å (Nb–O, the film's atom first); contacts within 1.17 times their covalent radii and 0.7 Å of both atoms' shortest: Nb–O 14.7 per nm² at 1.93–2.36 Å, Nb–Ti 1.8 per nm² at 2.77 Å, Au–Ti 7.4 per nm² at 3.04–3.20 Å", "structure": {"cell_A": [[5.597, 4.853, 0.0], [-5.597, 4.853, 0.0], [0.0, 0.0, 43.2]], "symbols": "Mg O O Ti O O Ti O Mg O O Ti O O Ti O Mg O O Ti O O Ti O Mg O O Ti O O Ti O Mg O O Ti O O Ti O Mg O O Ti O O Ti O Mg O O Ti O O Ti O Mg O O Ti O O Ti O Mg O O Ti O O Ti O Mg O O Ti O O Ti O Mg O O Ti O O Ti O Mg O O Ti O O Ti O Au Au Nb Au Au Nb Au Au Nb Au Au Nb Au Au Nb Au Au Nb Au Au Nb Au Au Nb Au Au Nb Au Au Nb Au Au Nb Au Au Nb", "substrate_atoms": 96, "positions_from_the_learned_potential_A": [[1.87, 6.88, 6.63], [0.0, 7.48, 6.5], [1.86, 5.29, 7.72], [-0.0, 8.39, 8.2], [1.86, 7.93, 8.35], [-0.0, 6.63, 9.53], [1.87, 6.12, 9.6], [0.0, 9.25, 10.04], [0.0, 7.8, 11.4], [1.87, 6.97, 11.4], [0.0, 9.25, 12.76], [1.87, 6.15, 13.23], [-0.0, 6.66, 13.27], [1.87, 7.9, 14.52], [-0.0, 8.41, 14.56], [1.87, 5.31, 15.03], [1.87, 6.76, 16.39], [-0.0, 7.59, 16.39], [1.87, 5.31, 17.74], [-0.0, 8.41, 18.21], [1.87, 7.9, 18.25], [-0.0, 6.66, 19.5], [1.87, 6.15, 19.54], [0.0, 9.25, 20.01], [-0.01, 7.83, 21.39], [1.87, 6.97, 21.41], [0.05, 9.27, 22.82], [1.85, 6.18, 23.17], [-0.03, 6.65, 23.24], [1.74, 7.76, 24.64], [-0.07, 8.35, 24.59], [2.19, 5.36, 25.08], [-1.87, 6.88, 6.63], [1.87, 2.63, 6.5], [-1.87, 5.29, 7.72], [1.86, 3.54, 8.2], [-1.87, 7.93, 8.35], [1.87, 1.78, 9.53], [-1.86, 6.12, 9.6], [1.87, 4.4, 10.04], [1.87, 2.95, 11.4], [-1.87, 6.97, 11.4], [1.87, 4.4, 12.76], [-1.87, 6.15, 13.23], [1.87, 1.81, 13.27], [-1.87, 7.9, 14.52], [1.87, 3.56, 14.56], [-1.87, 5.31, 15.03], [-1.87, 6.76, 16.39], [1.87, 2.74, 16.39], [-1.87, 5.31, 17.74], [1.87, 3.56, 18.21], [-1.87, 7.9, 18.25], [1.87, 1.81, 19.5], [-1.87, 6.15, 19.54], [1.87, 4.4, 20.01], [1.87, 2.98, 21.39], [-1.87, 6.99, 21.38], [1.8, 4.41, 22.82], [-1.87, 6.03, 23.11], [1.89, 1.79, 23.25], [-1.87, 7.71, 24.7], [1.94, 3.5, 24.6], [-1.86, 5.25, 24.95], [-0.0, 2.02, 6.63], [-1.86, 2.63, 6.5], [-0.0, 0.44, 7.72], [-1.87, 3.54, 8.2], [-0.0, 3.07, 8.35], [-1.87, 1.78, 9.53], [0.0, 1.26, 9.6], [-1.87, 4.4, 10.04], [-1.87, 2.95, 11.4], [0.0, 2.12, 11.4], [-1.87, 4.4, 12.76], [0.0, 1.29, 13.23], [-1.87, 1.81, 13.27], [-0.0, 3.04, 14.52], [-1.87, 3.56, 14.56], [-0.0, 0.46, 15.03], [-0.0, 1.91, 16.39], [-1.87, 2.74, 16.39], [-0.0, 0.46, 17.74], [-1.87, 3.56, 18.21], [-0.0, 3.04, 18.25], [-1.87, 1.81, 19.5], [0.0, 1.29, 19.54], [-1.87, 4.4, 20.01], [-1.87, 2.95, 21.36], [-0.0, 2.12, 21.41], [-1.88, 4.32, 22.76], [0.01, 1.33, 23.18], [-1.87, 1.85, 23.3], [0.12, 2.9, 24.65], [-1.87, 3.37, 24.72], [-0.32, 0.51, 25.08], [2.35, 6.33, 36.7], [-3.25, 3.9, 35.45], [3.75, 6.34, 34.19], [-3.27, 3.91, 32.8], [-3.26, 6.34, 31.61], [-1.86, 3.91, 30.23], [2.33, 6.36, 28.97], [-3.23, 3.94, 27.5], [3.73, 6.04, 26.57], [-0.45, 1.48, 36.7], [-0.45, 3.9, 35.45], [0.95, 1.49, 34.19], [-0.47, 3.91, 32.8], [-0.46, 6.34, 31.61], [0.94, 3.91, 30.24], [-0.45, 1.52, 28.97], [-0.48, 3.95, 27.5], [0.74, 1.64, 26.46], [-0.45, 6.33, 36.7], [-0.45, 8.76, 35.45], [0.95, 6.34, 34.19], [-0.47, 8.76, 32.8], [-0.46, 1.48, 31.61], [0.94, 8.76, 30.24], [-0.46, 6.28, 28.94], [-0.41, 8.71, 27.64], [1.13, 6.5, 26.46], [-3.25, 6.33, 36.7], [2.35, 3.9, 35.45], [-1.85, 6.34, 34.19], [2.33, 3.91, 32.8], [2.34, 6.34, 31.61], [3.73, 3.91, 30.24], [-3.26, 6.27, 28.94], [2.3, 3.85, 27.64], [-1.87, 6.49, 26.46]], "relaxed_positions_A": [[1.87, 6.88, 6.63], [0.0, 7.48, 6.5], [1.86, 5.29, 7.72], [-0.0, 8.39, 8.2], [1.86, 7.93, 8.35], [-0.0, 6.63, 9.53], [1.87, 6.12, 9.6], [0.0, 9.25, 10.04], [0.0, 7.8, 11.4], [1.87, 6.97, 11.4], [0.0, 9.25, 12.76], [1.87, 6.15, 13.23], [0.0, 6.66, 13.27], [1.87, 7.9, 14.52], [0.0, 8.41, 14.56], [1.87, 5.31, 15.03], [1.87, 6.76, 16.39], [0.0, 7.59, 16.39], [1.87, 5.31, 17.74], [0.0, 8.41, 18.21], [1.87, 7.9, 18.25], [0.0, 6.66, 19.5], [1.87, 6.15, 19.54], [0.0, 9.25, 20.01], [-0.01, 7.81, 21.39], [1.87, 6.96, 21.38], [-0.01, 9.25, 22.8], [1.86, 6.15, 23.17], [-0.01, 6.61, 23.23], [1.75, 7.8, 24.63], [-0.06, 8.36, 24.61], [2.11, 5.38, 25.05], [-1.87, 6.88, 6.63], [1.87, 2.63, 6.5], [-1.87, 5.29, 7.72], [1.86, 3.54, 8.2], [-1.87, 7.93, 8.35], [1.87, 1.78, 9.53], [-1.86, 6.12, 9.6], [1.87, 4.4, 10.04], [1.87, 2.95, 11.4], [-1.87, 6.97, 11.4], [1.87, 4.4, 12.76], [-1.87, 6.15, 13.23], [1.87, 1.81, 13.27], [-1.87, 7.9, 14.52], [1.87, 3.56, 14.56], [-1.87, 5.31, 15.03], [-1.87, 6.76, 16.39], [1.87, 2.74, 16.39], [-1.87, 5.31, 17.74], [1.87, 3.56, 18.21], [-1.87, 7.9, 18.25], [1.87, 1.81, 19.5], [-1.87, 6.15, 19.54], [1.87, 4.4, 20.01], [1.87, 2.96, 21.39], [-1.87, 6.97, 21.36], [1.87, 4.39, 22.8], [-1.87, 6.03, 23.12], [1.87, 1.76, 23.24], [-1.87, 7.74, 24.64], [1.92, 3.51, 24.61], [-1.83, 5.26, 24.94], [-0.0, 2.02, 6.63], [-1.86, 2.63, 6.5], [-0.0, 0.44, 7.72], [-1.87, 3.54, 8.2], [-0.0, 3.07, 8.35], [-1.87, 1.78, 9.53], [0.0, 1.26, 9.6], [-1.87, 4.4, 10.04], [-1.87, 2.95, 11.4], [0.0, 2.12, 11.4], [-1.87, 4.4, 12.76], [0.0, 1.29, 13.23], [-1.87, 1.81, 13.27], [0.0, 3.04, 14.52], [-1.87, 3.56, 14.56], [0.0, 0.46, 15.03], [0.0, 1.91, 16.39], [-1.87, 2.74, 16.39], [0.0, 0.46, 17.74], [-1.87, 3.56, 18.21], [0.0, 3.04, 18.25], [-1.87, 1.81, 19.5], [0.0, 1.29, 19.54], [-1.87, 4.4, 20.01], [-1.87, 2.94, 21.37], [-0.01, 2.11, 21.38], [-1.88, 4.33, 22.74], [0.01, 1.3, 23.17], [-1.87, 1.84, 23.29], [0.11, 2.95, 24.64], [-1.87, 3.36, 24.76], [-0.26, 0.53, 25.05], [2.36, 6.31, 36.74], [-3.24, 3.89, 35.49], [3.75, 6.32, 34.23], [-3.26, 3.89, 32.84], [-3.25, 6.32, 31.66], [-1.93, 3.93, 30.25], [2.32, 6.34, 29.0], [-3.22, 3.95, 27.58], [3.74, 6.12, 26.58], [-0.44, 1.46, 36.74], [-0.44, 3.89, 35.49], [0.96, 1.47, 34.23], [-0.46, 3.89, 32.84], [-0.45, 6.32, 31.66], [1.01, 3.88, 30.25], [-0.46, 1.48, 29.01], [-0.5, 3.94, 27.6], [0.73, 1.66, 26.48], [-0.44, 6.31, 36.74], [-0.44, 8.74, 35.49], [0.96, 6.32, 34.23], [-0.46, 8.75, 32.84], [-0.45, 1.47, 31.66], [1.03, 8.74, 30.25], [-0.46, 6.32, 28.98], [-0.41, 8.73, 27.63], [1.13, 6.52, 26.47], [-3.24, 6.31, 36.74], [2.36, 3.89, 35.49], [-1.84, 6.32, 34.23], [2.34, 3.89, 32.84], [2.35, 6.32, 31.66], [3.66, 3.93, 30.21], [-3.26, 6.32, 28.97], [2.28, 3.87, 27.61], [-1.85, 6.5, 26.43]], "largest_force_eV_per_A": 0.048}, "notes_on_the_results": {"warnings": ["The Fermi level has reached r²SCAN's own conduction band, whose carriers hold it back, so the barriers are less sure. The edges are read just behind the relaxed atoms."]}, "run_times": ["structure search with the learned potential PET-MAD and D3 (132 atoms): 227 s on 16 vCPUs (Intel Xeon).", "r²SCAN+rVV10 potentials and edges of a bulk crystal in our DFT code (16 atoms): 15 s on 16 vCPUs (Intel Xeon).", "HSE06 band edges of a bulk crystal in our DFT code (16 atoms): 21 s on 16 vCPUs (Intel Xeon).", "r²SCAN+rVV10 relaxation of a slab in our DFT code, 7 runs (36 to 132 atoms): 31 to 586 s each on 16 vCPUs (AMD EPYC).", "r²SCAN+rVV10 single point of a slab in our DFT code, 7 runs (36 to 132 atoms): 26 to 498 s each on 16 vCPUs (AMD EPYC, Intel Xeon)."]}